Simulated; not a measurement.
{"material": "amorphous As₂₇Te₇₃", "family": "chalcogenide glasses", "design": {"Ge": 0, "As": 27, "Sb": 0, "Si": 0, "Ga": 0, "chalcogens": {"Te": 100}}, "nominal_atomic_percent": {"As": 27, "Te": 73.0}, "method": "One small cell of this glass, which a learned potential quenched from the melt. r²SCAN-D3 in the DFT code relaxed the atoms without spin, in a cell whose volume the potential had set, and HSE06 was run on the result. A gap lies between a cell's highest filled and lowest empty levels at Γ. The gap without tail states leaves about four orbitals per hundred atoms out of each band. The formation energy is from the elements' crystals, with no correction. The quench is many orders of magnitude faster than any real melt's, and the glass has no hydrogen or pores, so a deposited film may be denser or lighter. This composition may crystallise or unmix when it is really melted. In tests r²SCAN-D3 lowered the potential's resting cells by 20 to 75 meV/atom, so the potential's structures are approximate.", "check_against_measurements": "None of these values has been checked against measurements.", "atoms_in_the_cell": {"As": 22, "Te": 59}, "shows_crystalline_order": false, "formation_energy_ev_per_atom": 0.109, "r2scan_gap_ev": 0.361, "r2scan_gap_without_tail_states_ev": 0.908, "hse06_gap_ev": 0.511, "hse06_gap_without_tail_states_ev": 1.223, "relaxation": {"converged": true, "steps": 27, "energy_change_ev": -3.033, "largest_force_left_ev_per_angstrom": 0.055}, "structure_from_the_learned_potential": {"cubic_cell_side_angstrom": 13.955, "positions_angstrom": {"As": [[3.913, 2.218, 13.928], [7.47, 9.685, 2.032], [1.947, 6.466, 6.96], [13.912, 10.747, 0.603], [8.273, 7.715, 8.209], [1.014, 13.663, 6.154], [7.204, 5.87, 1.126], [3.745, 3.336, 11.686], [8.748, 13.194, 6.772], [3.905, 4.109, 1.615], [1.912, 9.829, 5.733], [0.339, 10.616, 3.988], [12.759, 8.75, 4.471], [6.83, 7.475, 3.004], [4.567, 3.751, 7.853], [10.67, 13.899, 10.434], [9.335, 11.107, 12.794], [8.939, 12.319, 4.421], [13.401, 1.997, 8.326], [5.982, 2.693, 10.715], [12.608, 9.034, 13.27], [2.826, 12.886, 13.074]], "Te": [[1.23, 1.113, 3.904], [10.108, 11.366, 8.151], [12.193, 1.232, 2.605], [3.218, 4.513, 5.703], [7.89, 4.515, 5.426], [3.375, 1.377, 7.995], [6.071, 7.264, 6.8], [2.056, 11.346, 9.425], [0.025, 6.876, 3.012], [4.816, 5.957, 13.911], [6.604, 11.074, 4.387], [2.555, 1.218, 10.611], [12.981, 13.526, 9.2], [3.884, 7.066, 10.401], [13.444, 5.681, 6.444], [9.617, 5.494, 7.67], [6.861, 5.152, 10.455], [10.481, 5.182, 1.796], [6.37, 12.202, 7.283], [9.234, 4.876, 11.947], [12.206, 4.836, 13.501], [11.72, 11.832, 1.597], [11.143, 2.285, 6.985], [6.432, 3.797, 2.576], [3.126, 12.141, 5.648], [6.604, 2.404, 6.734], [11.57, 10.671, 11.455], [6.517, 13.048, 10.184], [6.4, 13.483, 13.143], [1.308, 1.862, 0.123], [3.499, 10.703, 11.731], [0.811, 4.541, 0.702], [7.412, 2.105, 12.889], [12.085, 6.691, 8.751], [11.649, 1.587, 12.275], [6.442, 8.325, 12.334], [1.94, 5.345, 9.344], [2.97, 12.173, 1.689], [9.549, 9.228, 6.427], [9.249, 7.009, 4.057], [5.373, 9.959, 0.443], [12.908, 12.103, 5.619], [10.274, 7.372, 11.194], [0.239, 9.162, 9.36], [9.674, 1.081, 1.252], [8.262, 0.816, 3.641], [3.653, 8.562, 4.184], [0.691, 8.108, 11.931], [2.125, 8.284, 1.892], [0.219, 12.601, 12.734], [9.386, 1.843, 9.097], [13.032, 3.37, 10.582], [5.123, 13.886, 2.179], [11.881, 3.749, 3.737], [7.744, 10.55, 10.709], [4.519, 8.931, 8.395], [9.112, 8.582, 13.777], [4.006, 1.481, 4.355], [10.832, 9.403, 2.756]]}}, "structure_relaxed_by_dft": {"cubic_cell_side_angstrom": 13.955, "positions_angstrom": {"As": [[3.858, 2.258, 0.137], [7.983, 9.603, 1.713], [1.689, 6.331, 6.9], [0.238, 10.987, 0.473], [8.241, 7.552, 7.987], [0.631, 13.775, 6.183], [7.391, 5.888, 0.913], [3.804, 3.401, 11.86], [8.668, 12.994, 6.717], [4.112, 4.216, 1.671], [1.945, 9.823, 6.048], [0.492, 10.469, 4.153], [13.021, 8.537, 4.643], [6.948, 7.593, 2.709], [4.293, 3.647, 7.91], [10.657, 13.861, 10.573], [9.393, 10.902, 12.61], [8.792, 12.168, 4.336], [13.131, 2.268, 8.277], [5.816, 2.433, 10.751], [12.84, 9.3, 13.11], [2.985, 13.08, 13.36]], "Te": [[1.033, 1.051, 3.809], [10.034, 11.21, 8.111], [12.017, 1.594, 2.21], [3.257, 4.61, 5.654], [7.564, 4.272, 5.586], [3.127, 1.34, 8.45], [5.993, 6.891, 6.849], [2.695, 11.529, 9.733], [0.611, 6.645, 3.591], [4.996, 5.918, 13.76], [6.288, 11.398, 3.923], [1.886, 1.851, 10.937], [12.988, 13.837, 9.368], [3.912, 7.405, 10.365], [13.376, 5.069, 6.359], [9.391, 5.188, 7.604], [6.801, 4.835, 10.286], [11.082, 5.86, 1.826], [6.236, 12.168, 7.241], [9.146, 4.656, 11.77], [12.51, 5.236, 13.544], [12.055, 11.7, 1.793], [10.896, 1.976, 6.912], [6.609, 3.82, 2.399], [2.833, 12.305, 6.284], [6.199, 2.13, 6.778], [11.686, 10.746, 11.296], [6.416, 12.623, 10.1], [6.664, 13.186, 13.323], [1.239, 2.553, 0.189], [3.064, 10.678, 12.338], [1.321, 5.41, 13.781], [7.174, 2.027, 12.966], [12.242, 6.15, 8.764], [11.377, 1.473, 12.522], [6.284, 8.441, 12.065], [2.044, 5.455, 9.341], [3.082, 12.137, 1.867], [9.401, 9.007, 6.074], [8.956, 6.812, 4.183], [5.817, 10.133, 0.264], [12.891, 11.835, 5.784], [10.167, 7.066, 10.918], [0.382, 9.92, 9.278], [9.609, 0.751, 1.037], [8.41, 0.715, 3.696], [3.851, 8.756, 4.566], [0.434, 8.126, 11.366], [2.44, 8.235, 2.267], [0.331, 13.29, 13.199], [9.239, 1.567, 9.073], [12.27, 3.739, 10.316], [5.365, 13.707, 2.605], [11.149, 3.665, 3.671], [7.907, 10.261, 10.342], [4.752, 8.987, 8.259], [9.499, 8.537, 13.714], [3.677, 1.596, 4.332], [11.436, 9.144, 2.597]]}}, "run_times": ["a learned potential's quench at 0.5 K/ps in LAMMPS, 4 melts to a run, 4 runs (400 atoms): 6,447 to 6,475 s each on 4 vCPUs (AMD EPYC).", "a learned potential's quench of 6 small cells in LAMMPS (81 atoms): 341 s on 4 vCPUs (AMD EPYC).", "r²SCAN-D3 relaxation, 6 runs (81 to 82 atoms): 204 to 555 s each on 16 vCPUs (AMD EPYC).", "r²SCAN-D3 single point, 6 runs (81 to 82 atoms): 10 to 21 s each on 16 vCPUs (AMD EPYC).", "HSE06 single point, 6 runs (81 to 82 atoms): 34 to 71 s each on 16 vCPUs (AMD EPYC, Intel Xeon)."]}